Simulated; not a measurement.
{"series": "Core-level shifts of the host's atoms around a guest on a site of O next to a vacancy of O in zircon, ZrSiO₄", "what_changes": "the guest and the charge, and with them at times the shape or the kind of site", "about": "These values are gathered from the members' own records, and the series may have further members that aren't given here. A pair of members is compared in the methods that have both. The methods disagree on it if two put it in opposite orders, each by more than any stated margin, and it's otherwise too close to tell if one is within that margin. Signs are counted likewise. A percentage is null where the mean size is within the margin. Agreement between methods doesn't show that they're right.", "quantities": [{"quantity": "the O 1s shift of any O that is bonded to H, or else of the defect's own O, or else of the one whose bonds it changes most, or if our count of bonds finds none, of the one within 5.5 Å that has the largest initial-state shift, against its own site in the perfect crystal (or, if it's on none, the mean of the sites), in eV", "methods_and_checks": ["Each is a ΔSCF shift in VASP, with a whole core hole, on r²SCAN's structure in a cell of 180 sites, and is positive for a higher binding energy. A small v is a vacancy. This method missed its lab check: r²SCAN's shifts of hosts' atoms were a mean 56% off those measured for the same bonds at surfaces, at interfaces and in films, mostly too large at charged defects and too small at neutral ones, and its shifts of guests were 89% off. That of Si–H in silicon had the wrong sign, and no metal's line was checked."], "members": [{"member": "F_O–v_O(+1)", "note": "The O is on or near a site of its own, 2.4 Å from the nearest part of the defect, and has 1 Si at 1.65 Å and 2 Zr at 2.14 to 2.25 Å. It was chosen for its initial-state shift.", "r²SCAN": 0.42, "HSE06": 0.43, "PBEsol": 0.4}, {"member": "F_O–v_O(+3)", "note": "The O is on or near a site of its own, 1.7 Å from the nearest part of the defect, and has 2 Si at 1.69 to 1.72 Å and 2 Zr at 2.38 to 2.53 Å.", "r²SCAN": 2.91, "HSE06": 2.96, "PBEsol": 2.78}, {"member": "F_O–v_O(-1)", "note": "The O is on or near a site of its own, 4.2 Å from the nearest part of the defect, and has 1 Si at 1.60 Å and 2 Zr at 2.04 to 2.70 Å. It was chosen for its initial-state shift.", "r²SCAN": -0.88, "HSE06": -0.93, "PBEsol": -0.86}, {"member": "N_O–v_O(+3)", "note": "The O is on or near a site of its own, 1.6 Å from the nearest part of the defect, and has 1 N at 1.56 Å, 1 Si at 1.72 Å and 1 Zr at 2.18 Å.", "r²SCAN": 2.95, "HSE06": 3.01, "PBEsol": 2.91}, {"member": "N_O–v_O(-1)", "note": "The O is on or near a site of its own, 2.5 Å from the nearest part of the defect, and has 1 Si at 1.64 Å and 2 Zr at 2.10 to 2.31 Å. It was chosen for its initial-state shift.", "r²SCAN": -0.61, "HSE06": -0.63, "PBEsol": -0.58}], "agreement": {"margin": 0.1, "all methods": {"on_each_member's_sign": {"agree": 5, "disagree": 0}, "on_each_pair's_order": {"agree": 9, "disagree": 0, "too_close_to_tell": 1}}, "HSE06 against r²SCAN": {"on_each_member's_sign": {"agree": 5, "disagree": 0}, "on_each_pair's_order": {"agree": 9, "disagree": 0, "too_close_to_tell": 1}, "mean_difference": 0.01, "mean_absolute_difference_as_percent_of_the_mean_size": 2.4, "mean_absolute_difference_in_changes_between_members_as_percent_of_their_mean_size": 2.6}, "PBEsol against r²SCAN": {"on_each_member's_sign": {"agree": 5, "disagree": 0}, "on_each_pair's_order": {"agree": 9, "disagree": 0, "too_close_to_tell": 1}, "mean_difference": -0.028, "mean_absolute_difference_as_percent_of_the_mean_size": 3.1, "mean_absolute_difference_in_changes_between_members_as_percent_of_their_mean_size": 3.4}}}, {"quantity": "the Zr 3d shift of the defect's own Zr, or else of the one whose bonds it changes most, or if our count of bonds finds none, of the one within 5.5 Å that has the largest initial-state shift, against its own site in the perfect crystal (or, if it's on none, the mean of the sites), in eV", "methods_and_checks": ["Each is a ΔSCF shift in VASP, with a whole core hole, on r²SCAN's structure in a cell of 180 sites, and is positive for a higher binding energy. A small v is a vacancy. This method missed its lab check: r²SCAN's shifts of hosts' atoms were a mean 56% off those measured for the same bonds at surfaces, at interfaces and in films, mostly too large at charged defects and too small at neutral ones, and its shifts of guests were 89% off. That of Si–H in silicon had the wrong sign, and no metal's line was checked."], "members": [{"member": "F_O–v_O(+3)", "note": "The Zr is on or near a site of its own, 2.2 Å from the nearest part of the defect, and has 7 O at 2.10 to 2.29 Å and 1 F at 2.22 Å.", "r²SCAN": 0.89, "HSE06": 0.9, "PBEsol": 0.87}, {"member": "F_O–v_O(-1)", "note": "The Zr is on or near a site of its own, 2.3 Å from the nearest part of the defect, and has 6 O at 2.12 to 2.30 Å and 1 F at 2.28 Å. With the hole the far atoms feel only part of the charge that they do of a hole in the perfect crystal (66% in r²SCAN, 62% in HSE06 and 68% in PBEsol). So some charge may have fallen towards that hole, or another final state may lie close by, and this shift is less sure.", "r²SCAN": -1.6, "HSE06": -1.77, "PBEsol": -1.39}, {"member": "N_O–v_O(+3)", "note": "The Zr is on or near a site of its own, 2.4 Å from the nearest part of the defect, and has 6 O at 2.04 to 2.32 Å and 1 N at 2.38 Å.", "r²SCAN": 0.93, "HSE06": 0.98, "PBEsol": 0.91}, {"member": "N_O–v_O(-1)", "note": "The Zr is on or near a site of its own, 2.1 Å from the nearest part of the defect, and has 1 N at 2.12 Å and 6 O at 2.16 to 2.31 Å.", "r²SCAN": -1.15, "HSE06": -1.2, "PBEsol": -1.06}], "agreement": {"margin": 0.1, "all methods": {"on_each_member's_sign": {"agree": 4, "disagree": 0}, "on_each_pair's_order": {"agree": 5, "disagree": 0, "too_close_to_tell": 1}}, "HSE06 against r²SCAN": {"on_each_member's_sign": {"agree": 4, "disagree": 0}, "on_each_pair's_order": {"agree": 5, "disagree": 0, "too_close_to_tell": 1}, "mean_difference": -0.04, "mean_absolute_difference_as_percent_of_the_mean_size": 6.1, "mean_absolute_difference_in_changes_between_members_as_percent_of_their_mean_size": 7.5}, "PBEsol against r²SCAN": {"on_each_member's_sign": {"agree": 4, "disagree": 0}, "on_each_pair's_order": {"agree": 5, "disagree": 0, "too_close_to_tell": 1}, "mean_difference": 0.065, "mean_absolute_difference_as_percent_of_the_mean_size": 7.4, "mean_absolute_difference_in_changes_between_members_as_percent_of_their_mean_size": 8.3}}}]}